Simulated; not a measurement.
{"material": "F-43m NbFeSb(110) on Fd-3m ZnGa₂O₄(110)", "family": "junctions of semiconductors and insulators", "design": {"substrate": "ZnGa2O4", "film": "NbFeSb", "fit": 1}, "method": "One abrupt interface between two stoichiometric slabs in vacuum, at 0 K, with the film strained to the substrate. Indices are on the axes of each space group's standard setting. Each crystal was relaxed beforehand in r²SCAN+rVV10 in VASP. The learned potential PET-MAD ranked its faces and endings, and with D3 chose the arrangement, and but for magnetic metals and some other magnets set the film's thinning and inner displacements and each slab's far face, which DFT holds as they are. r²SCAN+rVV10 in our DFT code (PAW, 480 eV, dipole correction) relaxed up to 6 Å on each side of the interface, and the same atoms of each slab alone, for up to three pairs of endings. The values are those of the pair with the highest work of separation less the cost of its two cuts, which is the potential's less what the bare slabs gain in DFT. Band edges are those of the unstrained bulk crystals in HSE06, plus any spin–orbit shift from r²SCAN in VASP, lined up by the atoms' potentials in each slab's middle, and followed to the interface along any field there.", "check_against_measurements": {"summary": "The valence offsets were compared with published measurements on 103 pairs, whatever face was measured, and the conduction offsets on 40, many of them derived from measured gaps. They were 0.91 and 0.93 eV off (root mean square). Half of the valence offsets were within 0.38 eV, but 19 missed by over 1 eV, and the worst by 3.9 eV. Sorted afterwards, those with a face that is said to be made neutral by a partly filled plane, or with a warning of a field, did no better than predicting no change, and those with a gap of over 6 eV were about 1.2 eV off. The work and the dipole are unchecked. About a fifth of the library was added after this comparison: most of its magnets, ordered alloys and semimetals, every crystal of over 24 atoms, and those with Pr, Nd or a noble gas.", "properties": {"valence offset": {"bar": "missed, with a mean error in a change of 0.92 eV, against a bar of 0.35 and 1.76 for predicting no change", "least_change_taken_as_resolved": "0.95 eV"}, "conduction offset": {"bar": "missed, with a mean error in a change of 0.70 eV, against a bar of 0.35 and 1.42 for predicting no change", "least_change_taken_as_resolved": "0.95 eV"}}}, "known_limit": "Our DFT code often warns that a k-mesh, which is shifted off Γ, lacks the crystal's symmetry. For 107 bulk crystals with that warning, the HSE06 gaps were within 0.1 eV of VASP's. Its effect on the slabs is untested.", "warnings": ["Nothing tests how far the two crystals would react in time, or whether this interface could be grown. Other faces, endings or oxygen contents can give very different values."], "caution": "Some of these results are doubtful; see the notes after them.", "substrate": {"formula": "ZnGa2O4", "space_group": "Fd-3m", "lattice_lengths_A": [8.322, 8.322, 8.322], "face": "(110)", "cells_in_the_ending": 1, "outer_planes_before_relaxing": "GaO₂, Zn₂Ga₂O₄ at 1.6 Å, Ga₂O₄ at 3.1 Å (the cut goes through a plane of Ga₂O₄, and leaves it partly filled, with GaO₂)", "on_the_relaxed_bare_face": "each element's outermost atom lies at a depth of 0.0 Å for O, 0.4 Å for Ga and 1.4 Å for Zn", "hse06_gap_eV": 4.42, "r2scan_rvv10_gap_without_spin_orbit_coupling_eV": 3.2, "spin_orbit_coupling_included": true, "bare_ionisation_energy_eV": 8.67, "bare_electron_affinity_eV": 4.25}, "film": {"formula": "NbFeSb", "space_group": "F-43m", "lattice_lengths_A": [5.91, 5.91, 5.91], "face": "(110)", "cells_in_the_ending": 1, "outer_planes_before_relaxing": "NbFeSb, NbFeSb at 2.1 Å", "on_the_relaxed_bare_face": "each element's outermost atom lies at a depth of 0.0 Å for Sb, 0.3 Å for Nb and 0.3 Å for Fe", "note": "The lattice lengths are the unstrained crystal's, and the bare levels the strained film's.", "hse06_gap_eV": 1.26, "r2scan_rvv10_gap_without_spin_orbit_coupling_eV": 0.75, "spin_orbit_coupling_included": true, "bare_ionisation_energy_eV": 4.71, "bare_electron_affinity_eV": 3.45}, "fit": "2 cells of NbFeSb(110) on 1 of ZnGa₂O₄(110), with [001] along [1-10], in 49.0 Å² and 164 atoms; the film is strained by −0.4% and −0.4% in the plane and +0.4% along its normal", "values": {"valence_offset_eV": 3.21, "conduction_offset_eV": 0.05, "work_of_separation_J_per_m2": 2.27, "shortest_distance_across_A": 1.92, "interface_dipole_eV": -0.75, "alignment": "between types I and II, as the two conduction edges are nearly level"}, "standard_errors": {}, "definitions": {"valence_offset_eV": "The film's valence edge less the substrate's.", "conduction_offset_eV": "The film's conduction edge less the substrate's.", "work_of_separation_J_per_m2": "The energy to part the interface into two relaxed slabs, with the film still strained.", "shortest_distance_across_A": "The shortest distance between an atom of the substrate and one of the film.", "interface_dipole_eV": "How far joining raises the film's levels against the substrate's, from where a common vacuum level puts them."}, "search": ["the learned potential PET-MAD, with D3's dispersion, relaxed 32 placings, and has a work of separation of 2.28 J/m² for this one", "ZnGa₂O₄ ends, before relaxing and in one cell of its face, in GaO₂, Zn₂Ga₂O₄ at 1.6 Å, Ga₂O₄ at 3.1 Å (the cut goes through a plane of Ga₂O₄, and leaves it partly filled, with GaO₂)", "NbFeSb ends, before relaxing and in one cell of its face, in NbFeSb, NbFeSb at 2.1 Å"], "other_endings": [], "bonding": "shortest distance across 1.92 Å (Nb–O, the film's atom first); contacts within 1.17 times their covalent radii and 0.7 Å of both atoms' shortest: Nb–O 4.1 per nm² at 1.92–1.98 Å, Fe–Ga 2.0 per nm² at 2.37 Å", "structure": {"cell_A": [[5.885, 0.0, 0.0], [0.0, 8.322, 0.0], [0.0, 0.0, 57.6]], "symbols": "O Ga O Zn Zn Ga Ga O O O O O O Ga Ga O O Zn Zn Ga Ga O O O O O O Ga Ga O O Zn Zn Ga Ga O O O O O O Ga Ga O O Zn Zn Ga Ga O O O O O O Ga Ga O O Zn Zn Ga Ga O O O O O O Ga Ga O O Zn Zn Ga Ga O O O O O O Ga Ga O O Zn Zn Ga Ga O O O O O Ga O Nb Fe Sb Nb Fe Sb Nb Fe Sb Nb Fe Sb Nb Fe Sb Nb Fe Sb Nb Fe Sb Nb Fe Sb Nb Fe Sb Nb Fe Sb Nb Fe Sb Nb Fe Sb Nb Fe Sb Nb Fe Sb Nb Fe Sb Nb Fe Sb Nb Fe Sb Nb Fe Sb Nb Fe Sb Nb Fe Sb Nb Fe Sb Nb Fe Sb", "substrate_atoms": 98, "positions_from_the_learned_potential_A": [[2.95, 4.87, 6.92], [2.95, 3.18, 7.34], [2.94, 1.29, 7.3], [2.94, 6.18, 8.31], [5.88, 3.94, 8.92], [1.6, 0.92, 8.7], [4.28, 0.91, 8.7], [4.34, 2.92, 8.67], [4.46, 7.41, 8.62], [1.55, 2.93, 8.67], [1.43, 7.41, 8.62], [2.94, 1.16, 10.07], [0.0, 0.96, 9.81], [0.0, 7.22, 9.88], [2.94, 3.12, 10.15], [2.94, 5.07, 10.18], [0.0, 5.3, 10.19], [5.88, 2.03, 11.52], [2.94, 8.23, 11.59], [4.4, 5.24, 11.53], [1.49, 5.24, 11.54], [1.31, 7.18, 11.52], [1.58, 3.22, 11.55], [4.57, 7.18, 11.52], [4.31, 3.22, 11.55], [0.0, 5.3, 12.86], [2.94, 5.11, 12.86], [2.94, 3.12, 13.0], [0.0, 7.28, 13.0], [0.0, 0.95, 13.13], [2.94, 1.14, 13.13], [2.94, 6.24, 14.47], [0.0, 4.16, 14.47], [1.47, 1.04, 14.47], [4.41, 1.04, 14.47], [4.28, 3.03, 14.47], [4.55, 7.38, 14.47], [1.61, 3.03, 14.47], [1.34, 7.38, 14.47], [2.94, 1.14, 15.81], [0.0, 0.95, 15.81], [0.0, 7.28, 15.94], [2.94, 3.12, 15.94], [2.94, 5.11, 16.07], [0.0, 5.3, 16.07], [0.0, 2.08, 17.41], [2.94, 0.0, 17.41], [4.41, 5.2, 17.41], [1.47, 5.2, 17.41], [1.34, 7.19, 17.41], [1.61, 3.22, 17.41], [4.55, 7.19, 17.41], [4.28, 3.22, 17.41], [0.0, 5.3, 18.75], [2.94, 5.11, 18.75], [2.94, 3.12, 18.88], [0.0, 7.28, 18.88], [0.0, 0.95, 19.02], [2.94, 1.14, 19.02], [2.94, 6.24, 20.35], [0.0, 4.16, 20.35], [1.47, 1.04, 20.35], [4.41, 1.04, 20.35], [4.28, 3.03, 20.35], [4.55, 7.38, 20.35], [1.61, 3.03, 20.35], [1.34, 7.38, 20.35], [2.94, 1.14, 21.69], [0.0, 0.95, 21.69], [0.0, 7.28, 21.83], [2.94, 3.12, 21.83], [2.94, 5.11, 21.96], [0.0, 5.3, 21.96], [0.0, 2.08, 23.25], [2.94, 8.26, 23.21], [4.41, 5.21, 23.27], [1.48, 5.22, 23.27], [1.32, 7.18, 23.31], [1.59, 3.23, 23.32], [4.57, 7.18, 23.32], [4.29, 3.23, 23.29], [0.01, 5.26, 24.66], [2.95, 5.09, 24.63], [2.96, 3.14, 24.71], [0.01, 7.22, 24.87], [0.0, 1.07, 24.99], [2.93, 1.18, 24.79], [2.93, 6.39, 26.12], [0.07, 3.96, 26.04], [1.55, 0.97, 26.12], [4.33, 0.94, 26.08], [4.31, 2.97, 26.19], [4.52, 7.43, 26.16], [1.67, 2.95, 26.34], [1.36, 7.46, 26.16], [2.96, 0.95, 27.49], [3.1, 3.3, 27.65], [2.68, 5.24, 27.67], [2.94, 5.28, 50.39], [4.36, 7.35, 50.32], [0.03, 5.27, 50.68], [5.83, 7.35, 48.48], [1.47, 5.27, 48.41], [2.89, 7.36, 48.34], [2.9, 5.27, 46.28], [4.37, 7.35, 46.27], [5.84, 5.27, 46.33], [5.83, 7.35, 44.21], [1.41, 5.27, 44.21], [2.89, 7.35, 44.21], [2.88, 5.27, 42.11], [4.35, 7.35, 42.11], [5.83, 5.27, 42.11], [5.83, 7.35, 40.01], [1.41, 5.27, 40.01], [2.89, 7.35, 40.01], [2.88, 5.27, 37.91], [4.35, 7.35, 37.91], [5.83, 5.27, 37.91], [5.83, 7.35, 35.81], [1.41, 5.27, 35.81], [2.89, 7.35, 35.81], [2.9, 5.28, 33.71], [4.36, 7.35, 33.74], [5.85, 5.28, 33.7], [5.85, 7.36, 31.57], [1.46, 5.27, 31.62], [2.9, 7.37, 31.61], [3.12, 5.28, 29.54], [4.52, 7.36, 29.67], [0.06, 5.22, 29.43], [2.94, 1.11, 50.39], [4.36, 3.19, 50.32], [0.03, 1.11, 50.68], [5.83, 3.19, 48.48], [1.47, 1.11, 48.41], [2.89, 3.19, 48.34], [2.9, 1.11, 46.28], [4.37, 3.19, 46.27], [5.84, 1.11, 46.33], [5.83, 3.19, 44.21], [1.41, 1.11, 44.21], [2.89, 3.19, 44.21], [2.88, 1.11, 42.11], [4.35, 3.19, 42.11], [5.83, 1.11, 42.11], [5.83, 3.19, 40.01], [1.41, 1.11, 40.01], [2.89, 3.19, 40.01], [2.88, 1.11, 37.91], [4.35, 3.19, 37.91], [5.83, 1.11, 37.91], [5.83, 3.19, 35.81], [1.41, 1.11, 35.81], [2.89, 3.19, 35.81], [2.9, 1.11, 33.72], [4.37, 3.19, 33.76], [5.85, 1.11, 33.7], [5.87, 3.19, 31.62], [1.46, 1.11, 31.64], [2.9, 3.18, 31.65], [3.13, 1.11, 29.48], [4.38, 3.17, 29.68], [0.13, 1.16, 29.41]], "relaxed_positions_A": [[2.95, 4.87, 6.92], [2.95, 3.18, 7.34], [2.94, 1.29, 7.3], [2.94, 6.18, 8.31], [5.88, 3.94, 8.92], [1.6, 0.92, 8.7], [4.28, 0.91, 8.7], [4.34, 2.92, 8.67], [4.46, 7.41, 8.62], [1.55, 2.93, 8.67], [1.43, 7.41, 8.62], [2.94, 1.16, 10.07], [0.0, 0.96, 9.81], [0.0, 7.22, 9.88], [2.94, 3.12, 10.15], [2.94, 5.07, 10.18], [0.0, 5.3, 10.19], [5.88, 2.03, 11.52], [2.94, 8.23, 11.59], [4.4, 5.24, 11.53], [1.49, 5.24, 11.54], [1.31, 7.18, 11.52], [1.58, 3.22, 11.55], [4.57, 7.18, 11.52], [4.31, 3.22, 11.55], [0.0, 5.3, 12.86], [2.94, 5.11, 12.86], [2.94, 3.12, 13.0], [0.0, 7.28, 13.0], [0.0, 0.95, 13.13], [2.94, 1.14, 13.13], [2.94, 6.24, 14.47], [0.0, 4.16, 14.47], [1.47, 1.04, 14.47], [4.41, 1.04, 14.47], [4.28, 3.03, 14.47], [4.55, 7.38, 14.47], [1.61, 3.03, 14.47], [1.34, 7.38, 14.47], [2.94, 1.14, 15.81], [0.0, 0.95, 15.81], [0.0, 7.28, 15.94], [2.94, 3.12, 15.94], [2.94, 5.11, 16.07], [0.0, 5.3, 16.07], [0.0, 2.08, 17.41], [2.94, 0.0, 17.41], [4.41, 5.2, 17.41], [1.47, 5.2, 17.41], [1.34, 7.19, 17.41], [1.61, 3.22, 17.41], [4.55, 7.19, 17.41], [4.28, 3.22, 17.41], [0.0, 5.3, 18.75], [2.94, 5.11, 18.75], [2.94, 3.12, 18.88], [0.0, 7.28, 18.88], [0.0, 0.95, 19.02], [2.94, 1.14, 19.02], [2.94, 6.24, 20.35], [0.0, 4.16, 20.35], [1.47, 1.04, 20.35], [4.41, 1.04, 20.35], [4.28, 3.03, 20.35], [4.55, 7.38, 20.35], [1.61, 3.03, 20.35], [1.34, 7.38, 20.35], [2.94, 1.14, 21.69], [0.0, 0.95, 21.69], [0.0, 7.28, 21.83], [2.94, 3.12, 21.83], [2.94, 5.11, 21.96], [0.0, 5.3, 21.96], [-0.0, 2.09, 23.28], [2.94, 8.26, 23.24], [4.42, 5.2, 23.29], [1.47, 5.21, 23.29], [1.32, 7.17, 23.29], [1.6, 3.23, 23.28], [4.57, 7.17, 23.3], [4.28, 3.23, 23.26], [0.01, 5.24, 24.69], [2.94, 5.1, 24.61], [2.94, 3.14, 24.71], [0.0, 7.21, 24.87], [-0.0, 1.04, 24.95], [2.92, 1.19, 24.77], [2.93, 6.41, 26.1], [0.04, 4.11, 26.32], [1.52, 0.99, 26.14], [4.34, 0.97, 26.05], [4.29, 3.0, 26.15], [4.52, 7.44, 26.15], [1.64, 2.96, 26.3], [1.36, 7.47, 26.12], [2.98, 0.94, 27.43], [3.05, 3.32, 27.6], [2.56, 5.25, 27.6], [3.1, 5.32, 50.21], [4.51, 7.4, 50.15], [0.18, 5.32, 50.51], [5.99, 7.4, 48.3], [1.62, 5.32, 48.24], [3.04, 7.4, 48.17], [3.05, 5.32, 46.1], [4.52, 7.4, 46.09], [6.0, 5.32, 46.16], [5.98, 7.4, 44.03], [1.57, 5.32, 44.03], [3.04, 7.4, 44.03], [3.04, 5.32, 41.93], [4.51, 7.4, 41.93], [5.98, 5.32, 41.93], [5.98, 7.4, 39.84], [1.57, 5.32, 39.84], [3.04, 7.4, 39.84], [3.04, 5.32, 37.74], [4.51, 7.4, 37.74], [5.98, 5.32, 37.74], [5.98, 7.4, 35.64], [1.57, 5.32, 35.64], [3.04, 7.4, 35.64], [3.05, 5.32, 33.55], [4.5, 7.4, 33.55], [6.0, 5.32, 33.52], [5.95, 7.41, 31.4], [1.58, 5.31, 31.38], [3.01, 7.41, 31.49], [3.17, 5.37, 29.42], [4.59, 7.41, 29.5], [0.09, 5.29, 29.27], [3.1, 1.16, 50.21], [4.51, 3.24, 50.15], [0.18, 1.16, 50.51], [5.99, 3.24, 48.3], [1.62, 1.16, 48.24], [3.04, 3.24, 48.17], [3.05, 1.16, 46.1], [4.52, 3.24, 46.09], [6.0, 1.16, 46.16], [5.98, 3.24, 44.03], [1.57, 1.16, 44.03], [3.04, 3.24, 44.03], [3.04, 1.16, 41.93], [4.51, 3.24, 41.93], [5.98, 1.16, 41.93], [5.98, 3.24, 39.84], [1.57, 1.16, 39.84], [3.04, 3.24, 39.84], [3.04, 1.16, 37.74], [4.51, 3.24, 37.74], [5.98, 1.16, 37.74], [5.98, 3.24, 35.64], [1.57, 1.16, 35.64], [3.04, 3.24, 35.64], [3.04, 1.16, 33.55], [4.51, 3.24, 33.55], [5.99, 1.15, 33.54], [6.0, 3.23, 31.43], [1.58, 1.17, 31.44], [3.03, 3.24, 31.49], [3.19, 1.13, 29.4], [4.52, 3.25, 29.46], [0.2, 1.19, 29.21]], "largest_force_eV_per_A": 0.024}, "notes_on_the_results": {"warnings": ["ZnGa₂O₄'s bare levels, and so the dipole, are those of its partly filled plane, and may be far from a real surface's. So may the line-up, where the crystals hardly bond.", "Alone, the slab of NbFeSb has states deep in its gap, as a face that isn't fully reconstructed does. Its bare levels, the dipole and the work may therefore be far from a real surface's, and so may the line-up where the crystals hardly bond.", "The joined cell has next to no gap in r²SCAN, so the offsets depend on how the states there are filled."]}, "run_times": ["structure search with the learned potential PET-MAD and D3 (164 atoms): 486 s on 16 vCPUs (AMD EPYC).", "r²SCAN+rVV10 potentials and edges of a bulk crystal in our DFT code, 2 runs (3 to 14 atoms): 3 to 4 s each on 16 vCPUs (AMD EPYC).", "HSE06 band edges of a bulk crystal in our DFT code, 2 runs (3 to 14 atoms): 11 to 18 s each on 16 vCPUs (AMD EPYC, Intel Xeon).", "r²SCAN+rVV10 relaxation of a slab in our DFT code, 3 runs (66 to 164 atoms): 33 to 1,254 s each on 16 vCPUs (AMD EPYC).", "r²SCAN+rVV10 single point of a slab in our DFT code, 3 runs (66 to 164 atoms): 118 to 781 s each on 16 vCPUs (Intel Xeon)."]}